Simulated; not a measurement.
{"series": "Adsorption of SiH4 on hydroxylated HfO₂, beyond DFT", "what_changes": "its form and face", "about": "These values are gathered from the members' own records, and the series may have further members that aren't given here. A pair of members is compared in the methods that have both. The methods disagree on it if two put it in opposite orders, each by more than any stated margin, and it's otherwise too close to tell if one is within that margin. Signs are counted likewise. A percentage is null where the mean size is within the margin. Agreement between methods doesn't show that they're right.", "quantities": [{"quantity": "adsorption energy, in eV", "methods_and_checks": ["Plane-wave PAW DFT, with one adsorbate in a periodic slab's cell. A learned potential proposed the poses, r²SCAN+rVV10 relaxed the best, and the other functionals took its lowest structure, which they relaxed again on metals and left as it was elsewhere, so another form may be lower in them. Each value is for the lowest structure found in which the adsorbate stays whole, counted from the clean slab and the free adsorbate, and is negative for binding. A member that reacted in every start, or in effect in its lowest structure, is missing. Reactions weren't searched for and no barrier was calculated, so a member with no remark on a lower product may be only metastable too. Members can also differ in their cell, as each one's coverage shows, and unlike surfaces in their slab's thickness and in how fully they're ended. The methods beyond DFT are single points on r²SCAN+rVV10's structures. The RPA takes the whole slab and PBEsol's orbitals, and rSE adds renormalised single excitations. A CCSD(T)-corrected value is RPA+rSE's on the slab, or failing that r²SCAN+rVV10's, plus CCSD(T)'s difference from it on a capped cluster."], "members": [{"member": "hydroxylated monoclinic HfO₂(-111), with 2.3 terminal OH and 2.3 bridging OH per nm²", "note": "0.8 per nm²; Si bonded to the surface's O at 1.71 Å; in r²SCAN+rVV10 its class is unchecked against measurements; in RPA+rSE its class is unchecked against measurements", "RPA+rSE": -0.39, "RPA": -0.24, "r²SCAN+rVV10": -0.57, "rev-vdW-DF2": -0.28, "RPBE-D3": -0.11, "HSE06-D3": -0.71, "ωB97M-V": -0.48}, {"member": "hydroxylated monoclinic HfO₂(001), with 7.6 bridging OH per nm²", "note": "0.9 per nm²; no bond to the surface; in r²SCAN+rVV10 its class is unchecked against measurements; in RPA+rSE its class is unchecked against measurements", "RPA+rSE": -0.32, "RPA": -0.21, "r²SCAN+rVV10": -0.34, "rev-vdW-DF2": -0.27, "RPBE-D3": -0.32, "HSE06-D3": -0.4, "ωB97M-V": -0.37}, {"member": "amorphous HfO₂ with 6.7 OH per nm²", "note": "0.8 per nm²; H partly bonded to the surface's Hf at 2.63 Å, reaching below the outermost atoms; in r²SCAN+rVV10 its class is unchecked against measurements; in RPA+rSE its class is unchecked against measurements", "RPA+rSE": -0.41, "RPA": -0.26, "r²SCAN+rVV10": -0.4, "rev-vdW-DF2": -0.33, "RPBE-D3": -0.39, "HSE06-D3": -0.51, "ωB97M-V": -0.45}], "agreement": {"margin": 0.05, "all methods": {"on_each_member's_sign": {"agree": 3, "disagree": 0}, "on_each_pair's_order": {"agree": 0, "disagree": 2, "too_close_to_tell": 1}}, "RPA against RPA+rSE": {"on_each_member's_sign": {"agree": 3, "disagree": 0}, "on_each_pair's_order": {"agree": 0, "disagree": 0, "too_close_to_tell": 3}, "mean_difference": 0.137, "mean_absolute_difference_as_percent_of_the_mean_size": 36.6, "mean_absolute_difference_in_changes_between_members_as_percent_of_their_mean_size": 44.4}, "r²SCAN+rVV10 against RPA+rSE": {"on_each_member's_sign": {"agree": 3, "disagree": 0}, "on_each_pair's_order": {"agree": 2, "disagree": 0, "too_close_to_tell": 1}, "mean_difference": -0.0633, "mean_absolute_difference_as_percent_of_the_mean_size": 18.7, "mean_absolute_difference_in_changes_between_members_as_percent_of_their_mean_size": 211.1}, "rev-vdW-DF2 against RPA+rSE": {"on_each_member's_sign": {"agree": 3, "disagree": 0}, "on_each_pair's_order": {"agree": 1, "disagree": 0, "too_close_to_tell": 2}, "mean_difference": 0.08, "mean_absolute_difference_as_percent_of_the_mean_size": 21.4, "mean_absolute_difference_in_changes_between_members_as_percent_of_their_mean_size": 66.7}, "RPBE-D3 against RPA+rSE": {"on_each_member's_sign": {"agree": 3, "disagree": 0}, "on_each_pair's_order": {"agree": 1, "disagree": 1, "too_close_to_tell": 1}, "mean_difference": 0.1, "mean_absolute_difference_as_percent_of_the_mean_size": 26.8, "mean_absolute_difference_in_changes_between_members_as_percent_of_their_mean_size": 311.1}, "HSE06-D3 against RPA+rSE": {"on_each_member's_sign": {"agree": 3, "disagree": 0}, "on_each_pair's_order": {"agree": 2, "disagree": 0, "too_close_to_tell": 1}, "mean_difference": -0.167, "mean_absolute_difference_as_percent_of_the_mean_size": 44.6, "mean_absolute_difference_in_changes_between_members_as_percent_of_their_mean_size": 266.7}, "ωB97M-V against RPA+rSE": {"on_each_member's_sign": {"agree": 3, "disagree": 0}, "on_each_pair's_order": {"agree": 2, "disagree": 0, "too_close_to_tell": 1}, "mean_difference": -0.06, "mean_absolute_difference_as_percent_of_the_mean_size": 16.1, "mean_absolute_difference_in_changes_between_members_as_percent_of_their_mean_size": 55.6}}}]}